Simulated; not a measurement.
{"property": "segregation of a dopant, solute or vacancy to a planar fault", "host": "AlN", "host_structure": "wurtzite", "fault": "I2 stacking fault on (0 0 0 1)", "guest": "Se on a site of N, at a charge of +1", "series": ["Guests on sites of N at the I2 stacking fault on (0 0 0 1) in wurtzite AlN"], "definition": "A segregation energy is that of the cell with the guest at a site, less that with it at the reference, 12.2 Å from the fault's middle. A negative one means that the fault binds the guest. The cell has a uniform background of opposite charge, and no free carriers. The record is for this charge alone, which needn't be the stable one. The fault is polar: in r²SCAN an electron's potential energy steps by −0.576 eV across it, as the height rises towards the cation face. So a positive guest lies 0.576 eV higher anywhere above the fault, until free carriers screen the step. Its energies are shifted to count from the crystal on the other side, with the repeated cell's own field taken out. Every method takes r²SCAN's step, so they agree more than they otherwise would.", "method": "r²SCAN, with plane waves and PAW, in a fixed periodic cell of 240 sites, in which the faults lie 25 Å apart and the guest 10.8 Å from its images. The learned potential PET-MAD, which knows no charge, relaxed 24 starts, with the guest or its neighbours pushed off each site. r²SCAN relaxed every atom, from each ideal site, shaken and without symmetry. The plane waves faded out smoothly about a cutoff of 510 eV, with Gaussian smearing of 0.01 eV, and energies are taken to zero width. The k-mesh was 2×2×1, shifted off Γ. The DFT code's search for lower electronic states ran on each final structure, and included magnetic ones. HSE06 and PBEsol repeated the main sites as single points on r²SCAN's structures, at 480 and 480 eV. The structures were scaled by 1.002 for PBEsol, which brings the pure host to that functional's own volume. There is no spin–orbit coupling, and no vibration or temperature. Neighbours are listed out to 2.30 Å, or to 1.22 times the nearest one's distance if that is more.", "known_errors": "No segregation energy has been checked against a measurement. Wider or longer cells moved ten guests' energies by 0.003 eV (3%) on average, and at most by 0.019. A search with about three times the starts, and harder shakes, changed one of 32 cases drawn at random by over 0.01 eV: an interstitial H, by 0.08. None of those guests had a lone pair.", "segregation_energy_on_the_site_nearest_the_fault's_middle_eV": {"r2SCAN": -0.059, "HSE06": -0.072, "PBEsol": -0.033}, "agreement": "The methods agree on the sign. They span 0.039, or 71% of their mean size.", "sites": [{"height_ang": -0.31, "segregation_energy_eV": {"r2SCAN": -0.059, "HSE06": -0.072, "PBEsol": -0.033}, "r2SCAN": {"without_the_guest": {"stacking": "cubic", "neighbours_ang": "3 Al at 1.894, 1 Al at 1.909", "bader_charge_e": -2.49}, "neighbours_ang": "3 Al at 2.276, 1 Al at 2.347", "move_off_the_site_ang": 0.11, "bader_charge_e": -1.68, "gap_on_a_mesh_that_misses_the_band_edges_eV": 4.24}}, {"height_ang": 2.21, "segregation_energy_eV": {"r2SCAN": 0.428, "HSE06": 0.417, "PBEsol": 0.427}, "r2SCAN": {"without_the_guest": {"stacking": "cubic", "neighbours_ang": "3 Al at 1.894, 1 Al at 1.908", "bader_charge_e": -2.5}, "neighbours_ang": "3 Al at 2.277, 1 Al at 2.291", "move_off_the_site_ang": 0.05, "bader_charge_e": -1.69, "gap_on_a_mesh_that_misses_the_band_edges_eV": 4.24}}, {"height_ang": -2.81, "segregation_energy_eV": {"r2SCAN": -0.039}, "r2SCAN": {"without_the_guest": {"stacking": "hexagonal", "neighbours_ang": "3 Al at 1.890, 1 Al at 1.896", "bader_charge_e": -2.5}, "neighbours_ang": "3 Al at 2.273, 1 Al at 2.342", "move_off_the_site_ang": 0.08, "bader_charge_e": -1.68, "gap_on_a_mesh_that_misses_the_band_edges_eV": 4.4}}, {"height_ang": 4.71, "segregation_energy_eV": {"r2SCAN": 0.729}, "r2SCAN": {"without_the_guest": {"stacking": "hexagonal", "neighbours_ang": "3 Al at 1.890, 1 Al at 1.896", "bader_charge_e": -2.5}, "neighbours_ang": "3 Al at 2.274, 1 Al at 2.289", "move_off_the_site_ang": 0.03, "bader_charge_e": -1.7, "gap_on_a_mesh_that_misses_the_band_edges_eV": 4.45}}, {"height_ang": -10.29, "segregation_energy_eV": {"r2SCAN": -0.001}, "r2SCAN": {"without_the_guest": {"stacking": "hexagonal", "neighbours_ang": "3 Al at 1.890, 1 Al at 1.896", "bader_charge_e": -2.5}, "neighbours_ang": "3 Al at 2.276, 1 Al at 2.339", "move_off_the_site_ang": 0.1, "bader_charge_e": -1.69, "gap_on_a_mesh_that_misses_the_band_edges_eV": 4.94}}, {"height_ang": 12.18, "role": "the reference", "stands_at_eV": 0.576, "r2SCAN": {"without_the_guest": {"stacking": "hexagonal", "neighbours_ang": "3 Al at 1.890, 1 Al at 1.896", "bader_charge_e": -2.5}, "neighbours_ang": "3 Al at 2.276, 1 Al at 2.339", "move_off_the_site_ang": 0.1, "bader_charge_e": -1.69, "gap_on_a_mesh_that_misses_the_band_edges_eV": 4.88}}], "clean_fault_r2SCAN": {"energy_mJ_per_m2": 210, "expansion_along_the_normal_ang": 0.069, "volume_for_each_site_ang3": 10.44}, "perfect_crystal_r2SCAN": {"space_group": "P6_3mc (186)", "unstrained_cell_to_which_the_indices_refer": {"a_ang": 3.107, "b_ang": 3.107, "c_ang": 4.979, "alpha": 90.0, "beta": 90.0, "gamma": 120.0}, "bulk_modulus_at_fixed_shape_and_sites_GPa": 211, "unstrained_gap_eV": 4.91}, "structures_r2SCAN": {"about": "The atoms are those nearest the guest, in Å from it, with z along the fault's normal.", "cell_ang": [[9.321, -5.382, 0.0], [0.0, 10.763, 0.0], [-1.554, -0.897, 24.964]], "at_a_height_of_-0.31_ang": ["Se 0.000 0.000 0.000", "Al 1.838 1.061 0.823", "Al 0.000 -2.122 0.823", "Al -1.838 1.061 0.823", "Al 0.000 0.000 -2.347", "N -1.605 -0.927 -2.490", "N 1.605 -0.927 -2.490", "N 0.000 1.854 -2.490", "N 1.593 2.751 0.097", "N 3.178 0.004 0.097", "N -1.586 -2.754 0.097", "N 1.586 -2.754 0.097", "N -3.178 0.004 0.097", "N -1.592 2.751 0.097", "N 1.592 0.919 2.670", "N 0.000 -1.838 2.670", "N -1.592 0.919 2.670"], "at_the_reference": ["Se 0.000 0.000 0.000", "Al -1.839 1.062 0.819", "Al 0.000 -2.124 0.819", "Al 1.839 1.062 0.819", "Al 0.000 0.000 -2.339", "N 1.604 0.926 -2.495", "N 0.000 -1.852 -2.495", "N -1.604 0.926 -2.495", "N 1.597 2.744 0.092", "N 3.175 0.011 0.092", "N -1.578 -2.755 0.092", "N 1.578 -2.755 0.092", "N -3.175 0.011 0.092", "N -1.597 2.744 0.092", "Al 0.000 0.000 3.189", "N -1.590 0.918 2.649", "N 0.000 -1.836 2.649", "N 1.590 0.918 2.649"]}, "run_times": ["r²SCAN relaxation of the perfect crystal, in the DFT code (4 atoms): 10 s on 8 vCPUs (AMD EPYC).", "r²SCAN relaxation of a fault, with single points of it and of the perfect crystal, in the DFT code, 2 runs (20 to 40 atoms): 39 to 118 s each on 16 vCPUs (AMD EPYC).", "a search of a guest's sites and forms on the learned potential PET-MAD (240 atoms): 187 s on 16 vCPUs (AMD EPYC).", "r²SCAN runs of the wide cell without a guest, in the DFT code, 2 runs (240 atoms): 27 to 79 s each on 16 vCPUs (AMD EPYC, Intel Xeon).", "r²SCAN relaxation and single point of a guest at one site, in the DFT code, 6 runs (240 atoms): 179 to 677 s each on 16 vCPUs (AMD EPYC, Intel Xeon).", "HSE06 single points on r²SCAN's structures, in the DFT code (240 atoms): 2,190 s on 32 vCPUs (AMD EPYC 9755).", "PBEsol search for the perfect crystal's volume, in the DFT code (4 atoms): 4 s on 8 vCPUs (AMD EPYC).", "PBEsol single points on r²SCAN's structures, in the DFT code, 3 runs (240 atoms): 84 to 309 s each on 16 vCPUs (AMD EPYC, Intel Xeon, Intel Xeon 6975P-C)."]}